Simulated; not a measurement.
{"title": "Ordered monolayers of R–COOH (R = biphenyl-4-yl) on bare monoclinic HfO₂(-111)", "method": "Plane-wave PAW DFT in VASP 6.6.1, at 0 K with no vibrations. rev-vdW-DF2 relaxed the structures, and r²SCAN+rVV10, optB88-vdW and BEEF-vdW are single points on those. The three vdW-DFs use VASP's recommended PAW datasets at 500 eV, and r²SCAN+rVV10 harder ones at 600 eV. The single points have real-space projectors, a dipole correction and on a metal a finer mesh of k-points than the relaxations. Smearing is Gaussian, of 0.15 eV on a metal and otherwise 0.03, and energies are extrapolated to none. At each density, rigid molecules with extended chains were packed from random starts, the learned potential PET-MAD-S with D3 relaxed and varied the best of those, and DFT relaxed the lowest few. The free molecule is the lowest of up to four conformers, with its chain extended. A second search on the potential began from the lowest arrangements of the heads and their protons that it had found with ethyl tails. Where a layer seemed to lie too high it had a further start, which was built from a like layer with another tail or on a like face, or came from a longer search on the potential.", "known_errors": "This kind of calculation missed our marks against measured monolayers, each of which was compared at its measured density, or else at the one with the lowest energy per molecule. For 33 layers the change of work function was off by 0.5 to 0.6 eV (69 to 87%, by the functional), mostly too negative, which is about as poor as guessing one value. Only 8 of those were measured from a clean face, and there rev-vdW-DF2 was off by 0.4 eV (56%). The tilts of 22 were off by 23° (109%), mostly too large. The thicknesses of 13 were off by 18%, and the densities of 18 by 19%, both mostly too small. The energies are unchecked. A second, harder search of 55 random layers found a packing over 0.1 eV lower for 3 of them, by up to 0.3 eV (16%). It moved their changes of work function, which depend strongly on the packing, by about 0.14 eV (12%) on average, and by up to 1.6 eV. Finer k-points moved 16 layers' energies by at most 0.02 eV (0.3% on average). The layer is a perfect crystal with at most three molecules in its cell, on a flat face. So small a cell can space the heads unevenly, which overstates a layer's crowding. A real layer has disordered chains, domains and pinholes, and may rebuild the face, as thiolates do on Cu, Ag and Au by binding adatoms. The search started from the stated form of the head, with acidic protons free to move, so another form may be lower. No barrier to forming the layer, or to its falling apart, was calculated. The energies leave out the entropy that a gas loses on binding, and any solvent, so they don't by themselves say which density forms. ", "face": {"name": "bare monoclinic HfO₂(-111)", "made": "The slab was cut from the bulk crystal, with 3 trilayers, of which the lowest is held. Its back is bare and relaxed. It keeps the lattice constants of r²SCAN+rVV10, and was relaxed again in each layer's own cell."}, "molecule": {"formula": "C₁₃H₁₀O₂", "smiles": "OC(=O)c1ccc(cc1)c1ccccc1", "R": "biphenyl-4-yl"}, "equation": "R–COOH → RCOO* + H*", "notation": "* marks what is on the face, and a negative energy is downhill from the clean face and the gas. The H* is on one of the face's anions. A tilt is from the face's normal, and the thickness runs from the clean face's highest atom to each molecule's highest, both other than H, and is averaged over the cell's molecules. The change of work function is that of the vacuum level over the face, against that under the slab. It leaves out band bending.", "layers": [{"molecules_per_nm²": 4.58, "area_per_molecule_Å²": 21.8, "molecules_in_the_cell": 2, "k_points": "3×3", "energy_of_the_equation_per_molecule_eV": {"rev-vdW-DF2": -2.71, "r²SCAN+rVV10": -2.96, "optB88-vdW": -3.1, "BEEF-vdW": -2.12}, "energy_per_area_in_rev-vdW-DF2_eV_per_nm²": -12.4, "change_of_work_function_eV": {"rev-vdW-DF2": -2.14, "r²SCAN+rVV10": -2.14, "optB88-vdW": -2.14, "BEEF-vdW": -2.03}, "tilt_of_each_tail_degrees": [19, 18], "thickness_Å": 10.0, "each_molecule's_bonds_to_the_face_Å": ["O–Hf 2.13, O–Hf 2.23", "O–Hf 2.20"], "packings_relaxed_with_the_potential": 442, "DFT's_other_packings_above_it_eV_per_molecule": [0.08, 0.18]}, {"molecules_per_nm²": 2.29, "area_per_molecule_Å²": 43.7, "molecules_in_the_cell": 1, "k_points": "3×3", "energy_of_the_equation_per_molecule_eV": {"rev-vdW-DF2": -3.11, "r²SCAN+rVV10": -3.45, "optB88-vdW": -3.47, "BEEF-vdW": -2.59}, "energy_per_area_in_rev-vdW-DF2_eV_per_nm²": -7.1, "change_of_work_function_eV": {"rev-vdW-DF2": -1.26, "r²SCAN+rVV10": -1.24, "optB88-vdW": -1.26, "BEEF-vdW": -1.18}, "tilt_of_each_tail_degrees": [59], "thickness_Å": 5.9, "each_molecule's_bonds_to_the_face_Å": ["O–Hf 2.19, O–Hf 2.22"], "packings_relaxed_with_the_potential": 197, "DFT's_other_packings_above_it_eV_per_molecule": [0.06, 0.13, 0.25]}], "between_the_densities": {"molecules_per_nm²_with_the_lowest_energy_per_molecule": {"rev-vdW-DF2": 2.29, "r²SCAN+rVV10": 2.29, "optB88-vdW": 2.29, "BEEF-vdW": 2.29}, "one_density_is_within_0.05_eV_of_the_lowest_in_every_method": true, "energy_of_each_added_molecule_eV": {"from 2.29 to 4.58 per nm²": {"rev-vdW-DF2": -2.3, "r²SCAN+rVV10": -2.5, "optB88-vdW": -2.7, "BEEF-vdW": -1.7}}, "note": "An added molecule's energy is a small difference between two layers, which magnifies their errors several times."}, "structure_of_one_layer": {"molecules_per_nm²": 4.58, "cell_Å": [[6.265, 3.678, 0.0], [-5.605, 3.678, 0.0], [0.0, 0.0, 42.0]], "atoms_Å": ["O -3.95 3.17 1.00 held", "O 4.99 4.09 1.45 held", "O -1.22 4.18 1.55 held", "Hf -2.43 2.31 1.90 held", "O 2.56 4.31 1.95 held", "Hf 3.79 2.56 2.16 held", "Hf 0.65 3.77 2.45 held", "O 1.77 1.99 2.14 held", "Hf -5.03 3.99 2.42 held", "O 0.22 5.78 2.94 held", "O -0.57 2.21 3.15 held", "O -3.36 3.06 3.49 held", "O 3.73 2.90 4.13", "O 1.03 3.85 4.50", "O 0.23 0.27 4.74", "Hf -0.12 5.71 5.06", "O -1.39 4.10 5.22", "Hf -0.28 2.26 5.29", "Hf -3.33 3.49 5.48", "O -2.22 1.68 5.56", "Hf 2.79 3.78 5.75", "O 1.78 1.82 6.01", "O 1.64 5.60 6.27", "O 4.48 2.88 6.63", "O -0.25 2.66 7.33", "O -2.99 3.61 7.66", "O 2.41 3.66 7.85", "Hf 1.44 1.71 8.12", "O -5.40 3.80 8.34", "Hf 1.97 5.65 8.43", "Hf 4.51 3.28 8.66", "O -0.00 5.06 8.65", "Hf -1.27 3.47 8.96", "O -2.28 1.57 9.08", "O -2.44 5.37 9.41", "O 0.49 2.54 9.79", "O 1.05 -1.39 10.51", "C -0.00 -1.14 11.22", "O -1.05 -0.57 10.77", "C 0.05 -1.60 12.62", "C -0.87 -1.16 13.58", "C -0.79 -1.61 14.89", "C 0.18 -2.54 15.30", "C 1.08 -2.99 14.31", "C 1.03 -2.53 13.01", "C 0.28 -3.01 16.70", "C -0.55 -2.49 17.72", "C -0.45 -2.93 19.04", "C 0.49 -3.90 19.39", "C 1.31 -4.44 18.40", "C 1.20 -4.00 17.08", "H -1.65 -0.45 13.27", "H -1.53 -1.23 15.61", "H 1.86 -3.72 14.57", "H 1.75 -2.89 12.27", "H -1.29 -1.72 17.48", "H -1.11 -2.50 19.79", "H 0.57 -4.24 20.42", "H 2.05 -5.20 18.66", "H 1.86 -4.46 16.33", "O -1.56 3.45 11.13", "C -2.29 4.02 12.02", "O -3.04 5.03 11.77", "C -2.24 3.50 13.41", "C -3.08 4.04 14.39", "C -3.01 3.59 15.70", "C -2.09 2.59 16.09", "C -1.27 2.06 15.09", "C -1.34 2.49 13.77", "C -2.00 2.13 17.50", "C -2.85 2.65 18.50", "C -2.74 2.24 19.83", "C -1.79 1.30 20.21", "C -0.95 0.76 19.23", "C -1.05 1.17 17.90", "H -3.79 4.83 14.11", "H -3.68 4.04 16.44", "H -0.54 1.27 15.32", "H -0.69 2.06 13.01", "H -3.61 3.38 18.25", "H -3.42 2.66 20.58", "H -1.70 0.97 21.25", "H -0.20 0.01 19.50", "H -0.37 0.73 17.17", "H -2.71 5.34 10.46", "H 0.53 2.27 10.72"]}, "run_times": ["rev-vdW-DF2 relaxation of a molecule in VASP, with the learned potential PET-MAD-S choosing the steps, 2 runs (25 atoms): 323 to 347 s each on 32 vCPUs (AMD EPYC).", "single points of a molecule in VASP, in rev-vdW-DF2, optB88-vdW, BEEF-vdW (25 atoms): 504 s on 32 vCPUs (AMD EPYC).", "single points of a molecule in VASP, in r²SCAN+rVV10 (25 atoms): 459 s on 32 vCPUs (AMD EPYC).", "search over packings with the learned potential PET-MAD-S and D3, 6 runs (58 to 86 atoms): 478 to 832 s each on 32 vCPUs (AMD EPYC, Intel Xeon).", "rev-vdW-DF2 relaxation in VASP, with the learned potential PET-MAD-S choosing the steps, 7 runs (61 to 86 atoms): 531 to 4,022 s each on 32 vCPUs (AMD EPYC, Intel Xeon).", "rev-vdW-DF2 relaxation in VASP, with the learned potential PET-MAD-S choosing the steps, 3 runs (36 atoms): 374 to 1,187 s each on 16 vCPUs (AMD EPYC, Intel Xeon).", "single points in VASP, in rev-vdW-DF2, optB88-vdW, BEEF-vdW, 2 runs (61 to 86 atoms): 487 to 665 s each on 32 vCPUs (AMD EPYC).", "single points in VASP, in r²SCAN+rVV10, 3 runs (36 to 86 atoms): 738 to 1,529 s each on 32 vCPUs (AMD EPYC).", "single points in VASP, in rev-vdW-DF2, with spin, 2 runs (61 to 86 atoms): 389 to 541 s each on 32 vCPUs (Intel Xeon).", "single points in VASP, in rev-vdW-DF2, optB88-vdW, BEEF-vdW (36 atoms): 1,134 s on 16 vCPUs (AMD EPYC).", "search over packings with the learned potential PET-MAD-S and D3, 6 runs (47 to 61 atoms): 266 to 486 s each on 16 vCPUs (AMD EPYC)."]}